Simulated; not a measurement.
{"formula": "Mg2VGa3", "space_group": "Cmcm", "property": "Bader charges", "method": {"name": "r²SCAN, with Bader's analysis of the density", "program": "our DFT code", "known_error": "In our tests on over 100 crystals, our DFT code's and VASP's mean charges of an element differed by 0.01 e in the median, and by about 0.3 e at most, in perchlorates, where our DFT code's match a calculation with all the electrons."}, "notes": ["A Bader charge is not an oxidation state: in a salt it's usually smaller, and in an alloy it also counts how the atoms share the space.", "Our own script averages the atoms' charges, and gives any maximum of the density on a bond between two like atoms of a non-metal or metalloid to those atoms.", "Electrons between the atoms, as in an electride, count as an atom's unless the density has a maximum there.", "The remaining notes are on the crystal's structure and ground state.", "r²SCAN can give a metal moments that are too large, or that the real one lacks, and can choose the wrong order."], "structure": {"cell": {"a": 5.401, "b": 8.997, "c": 8.6}, "sites": [["Mg", "8f", 0, 0.323, 0.0684], ["V", "4c", 0, 0.8378, 0.25], ["Ga", "4a", 0, 0, 0], ["Ga", "8g", 0.2373, 0.5881, 0.25]], "relaxed_in": "r²SCAN", "starting_structure": "a guess, made by putting other elements into another crystal's structure, and relaxing or resizing it with learned potentials"}, "values": {"mean_charges_e": {"Mg": 1.54, "V": 0.28, "Ga": -1.12}, "mean_basin_volumes_Å3": {"Mg": 6.9, "V": 16.6, "Ga": 24.7}}, "ground_state": {"method": "r²SCAN", "program": "our DFT code", "energy_above_hull_meV_per_atom": 9, "magnetic_order": "antiferromagnetic"}, "run_times": {"this_property": ["Our DFT code, r²SCAN single point with Bader charges (24 atoms, 240 k-points, spin-polarised): 72 s on 16 vCPUs (AMD EPYC)."]}}